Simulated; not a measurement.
{"material": "P-4m2 CdZnTe₂(100) [zincblende (110)] on I-42m Cu₂HgGeS₄(110)", "family": "junctions of semiconductors and insulators", "design": {"substrate": "Cu2HgGeS4", "film": "CdZnTe2", "fit": 1}, "method": "One abrupt interface between two stoichiometric slabs in vacuum, at 0 K, with the film strained to the substrate. Indices are on the axes of each space group's standard setting. Each crystal was relaxed beforehand in r²SCAN+rVV10 in VASP. The learned potential PET-MAD ranked its faces and endings, and with D3 chose the arrangement, and but for magnetic metals and some other magnets set the film's thinning and inner displacements and each slab's far face, which DFT holds as they are. r²SCAN+rVV10 in our DFT code (PAW, 480 eV, dipole correction) relaxed up to 6 Å on each side of the interface, and the same atoms of each slab alone, for up to three pairs of endings. The values are those of the pair with the highest work of separation less the cost of its two cuts, which is the potential's less what the bare slabs gain in DFT. Band edges are those of the unstrained bulk crystals in HSE06, plus any spin–orbit shift from r²SCAN in VASP, lined up by the atoms' potentials in each slab's middle, and followed to the interface along any field there.", "check_against_measurements": {"summary": "The valence offsets were compared with published measurements on 103 pairs, whatever face was measured, and the conduction offsets on 40, many of them derived from measured gaps. They were 0.91 and 0.93 eV off (root mean square). Half of the valence offsets were within 0.38 eV, but 19 missed by over 1 eV, and the worst by 3.9 eV. Sorted afterwards, those with a face that is said to be made neutral by a partly filled plane, or with a warning of a field, did no better than predicting no change, and those with a gap of over 6 eV were about 1.2 eV off. The work and the dipole are unchecked. About a fifth of the library was added after this comparison: most of its magnets, ordered alloys and semimetals, every crystal of over 24 atoms, and those with Pr, Nd or a noble gas.", "properties": {"valence offset": {"bar": "missed, with a mean error in a change of 0.92 eV, against a bar of 0.35 and 1.76 for predicting no change", "least_change_taken_as_resolved": "0.95 eV"}, "conduction offset": {"bar": "missed, with a mean error in a change of 0.70 eV, against a bar of 0.35 and 1.42 for predicting no change", "least_change_taken_as_resolved": "0.95 eV"}}}, "known_limit": "Our DFT code often warns that a k-mesh, which is shifted off Γ, lacks the crystal's symmetry. For 107 bulk crystals with that warning, the HSE06 gaps were within 0.1 eV of VASP's. Its effect on the slabs is untested.", "warnings": ["Spin–orbit coupling may close or invert Cu₂HgGeS₄'s gap, which these edges don't allow for, so they may be out by a few tenths of an eV.", "Under this face, CdZnTe₂'s ordered cell has planes with unlike shares of Cd and Zn, where a random alloy's are alike. So its bare levels and the values belong to this ordering and ending, and needn't be the alloy's.", "CdZnTe₂ is a small ordered cell, which stands for a crystal whose mixed atoms are usually disordered. Its gap and band edges may differ from a random one's by a few tenths of an eV.", "Nothing tests how far the two crystals would react in time, or whether this interface could be grown. Other faces, endings or oxygen contents can give very different values."], "caution": "Some of these results are doubtful; see the notes after them.", "substrate": {"formula": "Cu2HgGeS4", "space_group": "I-42m", "lattice_lengths_A": [5.491, 5.491, 10.44], "face": "(110)", "cells_in_the_ending": 1, "outer_planes_before_relaxing": "CuS, HgGeS₂ at 1.9 Å (the cut goes through a plane of Cu₂S₂, and leaves it partly filled, with CuS)", "on_the_relaxed_bare_face": "each element's outermost atom lies at a depth of 0.0 Å for S, 0.8 Å for Cu, 1.9 Å for Ge and 2.4 Å for Hg", "hse06_gap_eV": 1.08, "r2scan_rvv10_gap_without_spin_orbit_coupling_eV": 0.31, "spin_orbit_coupling_included": true, "bare_ionisation_energy_eV": 6.08, "bare_electron_affinity_eV": 5.0}, "film": {"formula": "CdZnTe2", "space_group": "P-4m2", "lattice_lengths_A": [4.431, 4.431, 6.381], "face": "(100)", "cells_in_the_ending": 1, "outer_planes_before_relaxing": "CdTe, ZnTe at 2.2 Å", "on_the_relaxed_bare_face": "each element's outermost atom lies at a depth of 0.0 Å for Te, 0.8 Å for Cd and 2.4 Å for Zn", "note": "The lattice lengths are the unstrained crystal's, and the bare levels the strained film's.", "hse06_gap_eV": 1.53, "r2scan_rvv10_gap_without_spin_orbit_coupling_eV": 1.36, "spin_orbit_coupling_included": true, "bare_ionisation_energy_eV": 5.29, "bare_electron_affinity_eV": 3.76}, "fit": "3 cells of CdZnTe₂(100) on 2 of Cu₂HgGeS₄(110), with [011] along [1-10], in 81.1 Å² and 156 atoms; the film is strained by +0.1% and −4.5% in the plane and +2.1% along its normal", "values": {"valence_offset_eV": 0.24, "conduction_offset_eV": 0.69, "work_of_separation_J_per_m2": 0.74, "shortest_distance_across_A": 2.47, "interface_dipole_eV": -0.56, "alignment": "staggered (type II), with the lower conduction edge in Cu₂HgGeS₄ and the higher valence edge in CdZnTe₂"}, "standard_errors": {}, "definitions": {"valence_offset_eV": "The film's valence edge less the substrate's.", "conduction_offset_eV": "The film's conduction edge less the substrate's.", "work_of_separation_J_per_m2": "The energy to part the interface into two relaxed slabs, with the film still strained.", "shortest_distance_across_A": "The shortest distance between an atom of the substrate and one of the film.", "interface_dipole_eV": "How far joining raises the film's levels against the substrate's, from where a common vacuum level puts them."}, "search": ["the learned potential PET-MAD, with D3's dispersion, relaxed 64 placings of 2 pairs of endings, and has a work of separation of 0.75 J/m² for this one", "Cu₂HgGeS₄ ends, before relaxing and in one cell of its face, in CuS, HgGeS₂ at 1.9 Å (the cut goes through a plane of Cu₂S₂, and leaves it partly filled, with CuS)", "CdZnTe₂ ends, before relaxing and in one cell of its face, in CdTe, ZnTe at 2.2 Å", "CdZnTe₂'s indices are on its ordered cell's axes, and its (100) is the (110) face of its parent zincblende"], "other_endings": ["in the same DFT with CdZnTe₂ ending in ZnTe, CdTe at 2.2 Å, which ranks 0.07 J/m² behind: valence offset −0.06 eV, conduction offset +0.38 eV, dipole −0.76 eV and work of separation 0.67 J/m², with a bare ionisation energy of 5.39 eV for CdZnTe₂ and Zn–S nearest across (its joined cell's furthest atom, of Cu, moved 0.68 Å)"], "bonding": "shortest distance across 2.47 Å (Te–Cu, the film's atom first); contacts within 1.17 times their covalent radii and 0.7 Å of both atoms' shortest: Te–Cu 3.7 per nm² at 2.47–2.64 Å, Cd–S 4.9 per nm² at 2.50–2.84 Å, Cd–Cu 1.2 per nm² at 2.73 Å, Te–Hg 1.2 per nm² at 2.86 Å", "structure": {"cell_A": [[4.635, 6.231, 0.0], [-8.377, 6.231, 0.0], [0.0, 0.0, 60.48]], "symbols": "Cu S Hg Ge S S S Cu Cu S Hg Ge S S S Cu Cu S Hg Ge S S S Cu Cu S Hg Ge S S S Cu Cu S Hg Ge S S S Cu Cu S Hg Ge S S S Cu Cu S Hg Ge S S S Cu Cu S Hg Ge S S S Cu Cu S Hg Ge S S S Cu Cu S Hg Ge S S S Cu Cu S Hg Ge S S S Cu Cu S Hg Ge S S S Cu Zn Te Cd Te Zn Te Cd Te Zn Te Cd Te Zn Te Cd Te Zn Te Cd Te Zn Te Cd Te Zn Te Cd Te Zn Te Cd Te Zn Te Cd Te Zn Te Cd Te Zn Te Cd Te Zn Te Cd Te Zn Te Cd Te Zn Te Cd Te Zn Te Cd Te", "substrate_atoms": 96, "positions_from_the_learned_potential_A": [[-4.66, 6.71, 8.42], [-2.72, 6.94, 7.63], [-5.64, 9.33, 10.03], [4.58, 6.24, 9.51], [-6.25, 6.87, 9.81], [-3.46, 10.24, 9.51], [-2.96, 7.06, 11.38], [-1.0, 3.14, 11.54], [1.45, 6.19, 11.66], [1.16, 3.95, 11.8], [-8.38, 6.23, 13.55], [-6.06, 9.35, 13.55], [-3.88, 9.9, 13.55], [-5.97, 7.1, 13.55], [1.18, 3.96, 15.29], [-5.12, 6.23, 15.49], [-0.94, 3.12, 15.49], [-3.01, 7.08, 15.68], [-6.06, 9.35, 17.43], [-8.38, 6.23, 17.43], [-6.2, 6.79, 17.43], [-3.65, 10.22, 17.43], [-3.01, 7.08, 19.18], [-0.94, 3.12, 19.37], [-5.12, 6.23, 19.37], [1.18, 3.96, 19.56], [0.0, 0.0, 21.31], [-6.06, 9.35, 21.31], [-3.88, 9.9, 21.31], [-5.97, 7.1, 21.31], [1.18, 3.96, 23.06], [-5.12, 6.23, 23.25], [-0.94, 3.12, 23.25], [-3.01, 7.08, 23.45], [-6.06, 9.35, 25.19], [0.0, 0.0, 25.19], [-6.2, 6.79, 25.19], [-3.65, 10.22, 25.19], [-2.96, 7.02, 27.02], [-0.96, 3.07, 27.11], [1.32, 6.29, 27.22], [1.11, 4.0, 27.24], [-8.1, 6.17, 28.95], [2.28, 3.12, 28.92], [-3.93, 9.91, 28.88], [-5.86, 7.15, 29.14], [1.26, 3.79, 30.78], [-2.95, 9.51, 30.89], [1.84, 6.71, 8.42], [-0.85, 0.71, 7.63], [-3.77, 3.1, 10.03], [-1.93, 6.24, 9.51], [0.25, 6.87, 9.81], [-1.59, 4.01, 9.51], [-1.09, 0.83, 11.38], [-2.87, 9.37, 11.54], [-5.05, 6.19, 11.66], [-0.72, 10.18, 11.8], [-1.87, 6.23, 13.55], [0.45, 9.35, 13.55], [-2.01, 3.67, 13.55], [0.54, 7.1, 13.55], [-0.69, 10.19, 15.29], [1.38, 6.23, 15.49], [-2.81, 9.35, 15.49], [3.5, 7.08, 15.68], [-4.19, 3.12, 17.43], [-1.87, 6.23, 17.43], [0.31, 6.79, 17.43], [-1.78, 3.98, 17.43], [3.5, 7.08, 19.18], [-2.81, 9.35, 19.37], [1.38, 6.23, 19.37], [-5.32, 3.96, 19.56], [-1.87, 6.23, 21.31], [-4.19, 3.12, 21.31], [-2.01, 3.67, 21.31], [0.54, 7.1, 21.31], [-5.32, 3.96, 23.06], [1.38, 6.23, 23.25], [-2.81, 9.35, 23.25], [-1.14, 0.84, 23.45], [0.45, 9.35, 25.19], [-1.87, 6.23, 25.19], [0.31, 6.79, 25.19], [-1.78, 3.98, 25.19], [3.48, 7.06, 26.98], [-2.76, 9.26, 27.05], [-5.12, 6.24, 27.16], [-0.69, 10.17, 27.26], [-2.0, 6.48, 29.48], [0.41, 9.37, 29.06], [-2.11, 3.88, 28.89], [0.57, 7.11, 29.23], [-0.84, 10.29, 30.59], [-0.86, 3.31, 30.59], [-0.03, 3.59, 52.02], [0.43, 5.99, 52.85], [1.78, 6.54, 50.45], [-1.79, 2.92, 50.24], [-0.41, 3.44, 48.06], [0.37, 5.95, 48.06], [1.88, 6.59, 45.8], [-1.71, 2.96, 45.8], [-0.41, 3.44, 43.54], [0.37, 5.95, 43.54], [1.88, 6.59, 41.28], [-1.71, 2.96, 41.28], [-0.41, 3.44, 39.02], [0.37, 5.95, 39.02], [1.73, 6.57, 36.62], [-1.76, 2.91, 36.85], [-0.42, 3.35, 34.65], [0.37, 5.84, 34.25], [1.72, 6.36, 31.68], [-2.01, 2.67, 32.69], [-7.16, 5.66, 52.02], [-6.7, 8.07, 52.85], [-5.35, 8.62, 50.45], [-4.28, 11.23, 50.24], [-2.91, 11.74, 48.06], [-6.76, 8.03, 48.06], [-5.25, 8.67, 45.8], [-4.21, 11.26, 45.8], [-2.91, 11.74, 43.54], [-6.76, 8.03, 43.54], [-5.25, 8.67, 41.28], [-4.21, 11.26, 41.28], [-2.91, 11.74, 39.02], [-6.76, 8.03, 39.02], [-5.16, 8.71, 36.84], [-4.28, 11.35, 36.8], [-2.96, 11.84, 34.58], [-6.66, 8.08, 34.57], [-5.26, 9.03, 32.38], [-3.97, 11.59, 32.19], [-1.28, 7.74, 52.02], [-0.82, 10.14, 52.85], [-4.11, 4.47, 50.45], [-3.03, 7.07, 50.24], [-1.66, 7.59, 48.06], [-0.88, 10.11, 48.06], [-4.0, 4.52, 45.8], [-2.96, 7.11, 45.8], [-1.66, 7.59, 43.54], [-0.88, 10.11, 43.54], [-4.0, 4.52, 41.28], [-2.96, 7.11, 41.28], [-1.66, 7.59, 39.02], [-0.88, 10.11, 39.02], [-3.99, 4.54, 36.79], [-2.9, 7.1, 36.71], [-1.59, 7.54, 34.41], [-1.01, 10.11, 34.65], [-3.99, 4.54, 32.55], [-2.98, 7.16, 32.09]], "relaxed_positions_A": [[-4.66, 6.71, 8.42], [-2.72, 6.94, 7.63], [-5.64, 9.33, 10.03], [4.58, 6.24, 9.51], [-6.25, 6.87, 9.81], [-3.46, 10.24, 9.51], [-2.96, 7.06, 11.38], [-1.0, 3.14, 11.54], [1.45, 6.19, 11.66], [1.16, 3.95, 11.8], [-8.38, 6.23, 13.55], [-6.06, 9.35, 13.55], [-3.88, 9.9, 13.55], [-5.97, 7.1, 13.55], [1.18, 3.96, 15.29], [-5.12, 6.23, 15.49], [-0.94, 3.12, 15.49], [-3.01, 7.08, 15.68], [-6.06, 9.35, 17.43], [-8.38, 6.23, 17.43], [-6.2, 6.79, 17.43], [-3.65, 10.22, 17.43], [-3.01, 7.08, 19.18], [-0.94, 3.12, 19.37], [-5.12, 6.23, 19.37], [1.18, 3.96, 19.56], [0.0, 0.0, 21.31], [-6.06, 9.35, 21.31], [-3.88, 9.9, 21.31], [-5.97, 7.1, 21.31], [1.18, 3.96, 23.06], [-5.12, 6.23, 23.25], [-0.94, 3.12, 23.25], [-3.01, 7.08, 23.45], [-6.06, 9.35, 25.19], [0.0, 0.0, 25.19], [-6.2, 6.79, 25.19], [-3.65, 10.22, 25.19], [-2.94, 7.0, 27.03], [-0.96, 3.07, 27.1], [1.31, 6.29, 27.21], [1.11, 4.0, 27.24], [-8.09, 6.15, 28.93], [2.27, 3.12, 28.92], [-3.93, 9.9, 28.91], [-5.86, 7.15, 29.12], [1.26, 3.8, 30.79], [-2.97, 9.51, 30.94], [1.84, 6.71, 8.42], [-0.85, 0.71, 7.63], [-3.77, 3.1, 10.03], [-1.93, 6.24, 9.51], [0.25, 6.87, 9.81], [-1.59, 4.01, 9.51], [-1.09, 0.83, 11.38], [-2.87, 9.37, 11.54], [-5.05, 6.19, 11.66], [-0.72, 10.18, 11.8], [-1.87, 6.23, 13.55], [0.45, 9.35, 13.55], [-2.01, 3.67, 13.55], [0.54, 7.1, 13.55], [-0.69, 10.19, 15.29], [1.38, 6.23, 15.49], [-2.81, 9.35, 15.49], [3.5, 7.08, 15.68], [-4.19, 3.12, 17.43], [-1.87, 6.23, 17.43], [0.31, 6.79, 17.43], [-1.78, 3.98, 17.43], [3.5, 7.08, 19.18], [-2.81, 9.35, 19.37], [1.38, 6.23, 19.37], [-5.32, 3.96, 19.56], [-1.87, 6.23, 21.31], [-4.19, 3.12, 21.31], [-2.01, 3.67, 21.31], [0.54, 7.1, 21.31], [-5.32, 3.96, 23.06], [1.38, 6.23, 23.25], [-2.81, 9.35, 23.25], [-1.14, 0.84, 23.45], [0.45, 9.35, 25.19], [-1.87, 6.23, 25.19], [0.31, 6.79, 25.19], [-1.78, 3.98, 25.19], [3.48, 7.05, 26.99], [-2.78, 9.25, 27.06], [-5.11, 6.24, 27.15], [-0.7, 10.17, 27.26], [-1.96, 6.43, 29.5], [0.4, 9.37, 29.06], [-2.1, 3.85, 28.9], [0.57, 7.12, 29.22], [-0.85, 10.29, 30.6], [-0.88, 3.34, 30.64], [-0.02, 3.6, 52.04], [0.44, 6.0, 52.87], [1.79, 6.56, 50.47], [-1.77, 2.93, 50.26], [-0.4, 3.45, 48.08], [0.38, 5.97, 48.08], [1.89, 6.6, 45.82], [-1.7, 2.97, 45.82], [-0.4, 3.45, 43.56], [0.38, 5.97, 43.56], [1.89, 6.6, 41.3], [-1.7, 2.97, 41.3], [-0.4, 3.45, 39.04], [0.38, 5.97, 39.04], [1.72, 6.58, 36.63], [-1.75, 2.91, 36.87], [-0.42, 3.36, 34.67], [0.38, 5.84, 34.26], [1.75, 6.34, 31.69], [-2.01, 2.66, 32.73], [-7.15, 5.67, 52.04], [-6.69, 8.08, 52.87], [-5.34, 8.63, 50.47], [-4.27, 11.24, 50.26], [-2.9, 11.76, 48.08], [-6.75, 8.04, 48.08], [-5.24, 8.68, 45.82], [-4.19, 11.28, 45.82], [-2.9, 11.76, 43.56], [-6.75, 8.04, 43.56], [-5.24, 8.68, 41.3], [-4.19, 11.28, 41.3], [-2.9, 11.76, 39.04], [-6.75, 8.04, 39.04], [-5.15, 8.72, 36.85], [-4.27, 11.36, 36.83], [-2.96, 11.85, 34.61], [-6.64, 8.1, 34.58], [-5.24, 9.05, 32.38], [-3.94, 11.62, 32.2], [-1.27, 7.75, 52.04], [-0.8, 10.16, 52.87], [-4.09, 4.48, 50.47], [-3.02, 7.09, 50.26], [-1.65, 7.6, 48.08], [-0.87, 10.12, 48.08], [-3.99, 4.53, 45.82], [-2.95, 7.12, 45.82], [-1.65, 7.6, 43.56], [-0.87, 10.12, 43.56], [-3.99, 4.53, 41.3], [-2.95, 7.12, 41.3], [-1.65, 7.6, 39.04], [-0.87, 10.12, 39.04], [-3.98, 4.55, 36.8], [-2.89, 7.11, 36.72], [-1.58, 7.55, 34.41], [-1.01, 10.12, 34.66], [-3.99, 4.56, 32.55], [-2.96, 7.16, 32.07]], "largest_force_eV_per_A": 0.027}, "notes_on_the_results": {"warnings": ["Cu₂HgGeS₄'s bare levels, and so the dipole, are those of its partly filled plane, and may be far from a real surface's. So may the line-up, where the crystals hardly bond."]}, "run_times": ["structure search with the learned potential PET-MAD and D3 (156 atoms): 395 s on 16 vCPUs (AMD EPYC).", "r²SCAN+rVV10 potentials and edges of a bulk crystal in our DFT code, 2 runs (4 to 8 atoms): 5 to 6 s each on 16 vCPUs (AMD EPYC).", "HSE06 band edges of a bulk crystal in our DFT code, 2 runs (4 to 8 atoms): 8 to 14 s each on 16 vCPUs (AMD EPYC).", "r²SCAN+rVV10 relaxation of a slab in our DFT code, 5 runs (60 to 156 atoms): 43 to 380 s each on 16 vCPUs (Intel Xeon).", "r²SCAN+rVV10 single point of a slab in our DFT code, 5 runs (60 to 156 atoms): 57 to 411 s each on 16 vCPUs (Intel Xeon)."]}